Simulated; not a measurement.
{"formula": "CaTa2F11", "space_group": "Ibam", "property": "magnetic ground state among collinear orders", "method": {"name": "r²SCAN", "program": "dft", "known_error": "On oxides and halides that come out as metals without a U in our tests, it told rightly whether a magnet has a net moment or is an antiferromagnet in 25 of 44, and gave moments to 32 of 38 that have no magnetic order. Its competing phases and elements may have used any of our builds. Put on one zero, their energies agreed within 0.13 meV per atom in nine of ten, but about one magnetic run in fifty ended in another state."}, "notes": ["The moments are spins alone, and a site's is that within a sphere whose radius is about 0.4 of its atom's shortest bond.", "The values with spin–orbit coupling rest on a further run, with no atom moved and the spins started along c. All the others leave it out.", "The polarisation is averaged over about 0.1 eV.", "Without a U, r²SCAN can turn an insulating oxide or halide with moments into a metal.", "r²SCAN can give a metal moments that are too large, or that the real one lacks, and can choose the wrong order."], "caution": "Some of these results are doubtful; see the notes after them.", "values": {"magnetic_order": "ferromagnetic", "kind_of_order_is_decided_in_this_method": false, "net_moment_μB_per_formula_unit": 1.0, "magnetisation_T": 0.059, "site_moments_μB": {"Ta": 0.2}, "spin_polarisation_at_fermi_level_percent": 100, "whole_band_gap_of_the_insulating_spin_eV": 6.47, "with_spin_orbit": {"sizes_of_spin_moments_μB": {"Ta": 0.19}, "net_spin_moment_μB_per_formula_unit": 0.96}, "without_it_on_the_same_k_points": {"sizes_of_spin_moments_μB": {"Ta": 0.2}, "net_spin_moment_μB_per_formula_unit": 1.0}, "list_of_orders": [{"order": "parallel spins", "energy_meV_per_magnetic_atom": 0}, {"order": "spins opposed in none of the Ta–Ta pairs at 4.05 Å, none at 4.11 Å and all at 5.68 Å", "energy_meV_per_magnetic_atom": 0.0}, {"order": "spins opposed in all of the Ta–Ta pairs at 4.05 Å, none at 4.11 Å and all at 5.68 Å", "energy_meV_per_magnetic_atom": 8.6}, {"order": "spins opposed in all of the Ta–Ta pairs at 4.05 Å, none at 4.11 Å and none at 5.68 Å", "energy_meV_per_magnetic_atom": 8.7}, {"order": "spins opposed in all of the Ta–Ta pairs at 4.05 Å, all at 4.11 Å and none at 5.68 Å", "energy_meV_per_magnetic_atom": 67}]}, "structure": {"cell": {"a": 7.634, "b": 9.83, "c": 10.589}, "sites": [["Ca", "4a", 0, 0, 0.25], ["Ta", "8j", 0.135, 0.3192, 0], ["F", "4d", 0.5, 0, 0], ["F", "8j", 0.133, 0.7166, 0], ["F", "16k", 0.098, 0.1866, 0.1338], ["F", "16k", 0.2403, 0.0753, 0.3731]], "relaxed_in": "r²SCAN", "starting_structure": "a guess, made by putting other elements into a known structure and scaling its cell"}, "ground_state": {"method": "r²SCAN", "program": "dft", "energy_above_hull_meV_per_atom": 47}, "notes_on_the_results": {"notes": ["By their coarse meshes of k-points, the list's energies can be several meV off.", "The magnetic order is undecided, since the lowest states are too close to rank with confidence. One of them has opposed spins and no net moment, and the values are for another. The pairs that F bridges at over 140° are Ta–F–Ta at 4.05 Å (160°) and 4.11 Å (180°).", "This is the lowest state found from ten collinear starts. The list's distances and energies, per Ta, are from rougher runs with fewer k-points, on the structure relaxed from parallel spins. With the full k-points, and relaxed only where that promised a gain, the best other state lies 0.1 meV per Ta higher. The list leaves out further states, from +23 up.", "It is a half-metal, with its gap in the minority spin."]}}